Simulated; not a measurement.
{"series": "O replaced by 2 Br, on bare anatase TiO₂(101)", "what_changes": "the coverage", "about": "These values are gathered from the members' own records, and the series may have further members that aren't given here. A pair of members is compared in the methods that have both. The methods disagree on it if two put it in opposite orders, each by more than any stated margin, and it's otherwise too close to tell if one is within that margin. Signs are counted likewise. A percentage is null where the mean size is within the margin. Agreement between methods doesn't show that they're right.", "quantities": [{"quantity": "the mean energy of O(surface) + 2 HBr(g) → 2 Br(surface) + H₂O(g), in eV", "methods_and_checks": ["r²SCAN+rVV10, on the lowest structures that a search on learned potentials and DFT's relaxations found. A mean or a change counts from the starting surface. RPBE, rev-vdW-DF2 and HSE06 are single points on the r²SCAN+rVV10 structures and lattice, and of those only rev-vdW-DF2 has dispersion. The cell keeps the untreated lattice, so a modified layer can be strained. Energies have no zero-point, thermal or spin–orbit terms, and none is a barrier. These values haven't been checked against measurements."], "members": [{"member": "0.9 per nm², or 1/6 for each (1×1) cell of the unreconstructed face", "note": "The added atoms lie on the surface, and break none of its back bonds.", "r²SCAN+rVV10": -1.09, "RPBE": -0.34, "rev-vdW-DF2": -0.89, "HSE06": -0.74}, {"member": "1.7 per nm², or 1/3 for each (1×1) cell of the unreconstructed face", "note": "The added atoms lie on the surface, and break none of its back bonds.", "r²SCAN+rVV10": -1.1, "RPBE": -0.33, "rev-vdW-DF2": -0.92, "HSE06": -0.71}, {"member": "2.6 per nm², or 1/2 for each (1×1) cell of the unreconstructed face", "note": "The added atoms lie on the surface, and break none of its back bonds.", "r²SCAN+rVV10": -1.13, "RPBE": -0.29, "rev-vdW-DF2": -0.95, "HSE06": -0.7}, {"member": "3.4 per nm², or 2/3 for each (1×1) cell of the unreconstructed face", "note": "The added atoms lie on the surface, and break none of its back bonds.", "r²SCAN+rVV10": -0.93, "RPBE": -0.06, "rev-vdW-DF2": -0.76, "HSE06": -0.5}, {"member": "5.2 per nm², or 1 for each (1×1) cell of the unreconstructed face", "note": "Back bonds broken in the cell, besides those of the atoms that were exchanged: 18. Added atoms that lie beneath a neighbour: 3. Atoms other than H, N, O, S and halogens that lie over 1.2 Å from the starting places that they best match: 9 Ti (up to 2.6 Å; 6 lifted by over 1.5 Å, and at most 1.9). With so many moved, another matching of the atoms could give far fewer broken and new bonds. New bonds among the surface's own atoms: 18 Ti–O.", "r²SCAN+rVV10": -0.53, "RPBE": -0.1, "rev-vdW-DF2": -0.51, "HSE06": -0.14}], "agreement": {"margin": 0.03, "all methods": {"on_each_member's_sign": {"agree": 5, "disagree": 0}, "on_each_pair's_order": {"agree": 6, "disagree": 2, "too_close_to_tell": 2}}, "RPBE against r²SCAN+rVV10": {"on_each_member's_sign": {"agree": 5, "disagree": 0}, "on_each_pair's_order": {"agree": 6, "disagree": 2, "too_close_to_tell": 2}, "mean_difference": 0.732, "mean_absolute_difference_as_percent_of_the_mean_size": 76.6, "mean_absolute_difference_in_changes_between_members_as_percent_of_their_mean_size": 70.8}, "rev-vdW-DF2 against r²SCAN+rVV10": {"on_each_member's_sign": {"agree": 5, "disagree": 0}, "on_each_pair's_order": {"agree": 8, "disagree": 0, "too_close_to_tell": 2}, "mean_difference": 0.15, "mean_absolute_difference_as_percent_of_the_mean_size": 15.7, "mean_absolute_difference_in_changes_between_members_as_percent_of_their_mean_size": 27.0}, "HSE06 against r²SCAN+rVV10": {"on_each_member's_sign": {"agree": 5, "disagree": 0}, "on_each_pair's_order": {"agree": 7, "disagree": 1, "too_close_to_tell": 2}, "mean_difference": 0.398, "mean_absolute_difference_as_percent_of_the_mean_size": 41.6, "mean_absolute_difference_in_changes_between_members_as_percent_of_their_mean_size": 14.6}}}, {"quantity": "the rise of the vacuum level over the slab's inside, in eV", "methods_and_checks": [{"for": ["0.9 per nm², or 1/6 for each (1×1) cell of the unreconstructed face", "1.7 per nm², or 1/3 for each (1×1) cell of the unreconstructed face", "2.6 per nm², or 1/2 for each (1×1) cell of the unreconstructed face", "3.4 per nm², or 2/3 for each (1×1) cell of the unreconstructed face"], "about": "r²SCAN+rVV10, on the lowest structures that a search on learned potentials and DFT's relaxations found. A mean or a change counts from the starting surface. RPBE, rev-vdW-DF2 and HSE06 are single points on the r²SCAN+rVV10 structures and lattice, and of those only rev-vdW-DF2 has dispersion. The cell keeps the untreated lattice, so a modified layer can be strained. Energies have no zero-point, thermal or spin–orbit terms, and none is a barrier. These values haven't been checked against measurements."}, {"for": ["5.2 per nm², or 1 for each (1×1) cell of the unreconstructed face"], "about": "r²SCAN+rVV10, on the lowest structures that a search on learned potentials and DFT's relaxations found. A mean or a change counts from the starting surface. RPBE, rev-vdW-DF2 and HSE06 are single points on the r²SCAN+rVV10 structures and lattice, and of those only rev-vdW-DF2 has dispersion. The cell keeps the untreated lattice, so a modified layer can be strained. Energies have no zero-point, thermal or spin–orbit terms, and none is a barrier. These values haven't been checked against measurements. A rebuilt layer's shift of levels depends on the structure that its search ended in, which all the methods share. In 76 such layers a second search moved it by a mean 22% (0.24 eV) in r²SCAN+rVV10, and by up to 2 eV, with a change of sign. It moved 78 plain overlayers' shifts by a mean 4%, and seven of those by 0.05 to 0.5 eV."}], "members": [{"member": "0.9 per nm², or 1/6 for each (1×1) cell of the unreconstructed face", "r²SCAN+rVV10": 0.5, "RPBE": 0.48, "rev-vdW-DF2": 0.42, "HSE06": 0.54}, {"member": "1.7 per nm², or 1/3 for each (1×1) cell of the unreconstructed face", "r²SCAN+rVV10": 0.75, "RPBE": 0.71, "rev-vdW-DF2": 0.61, "HSE06": 0.81}, {"member": "2.6 per nm², or 1/2 for each (1×1) cell of the unreconstructed face", "r²SCAN+rVV10": 0.88, "RPBE": 0.82, "rev-vdW-DF2": 0.69, "HSE06": 0.97}, {"member": "3.4 per nm², or 2/3 for each (1×1) cell of the unreconstructed face", "r²SCAN+rVV10": 1.1, "RPBE": 1.04, "rev-vdW-DF2": 0.9, "HSE06": 1.19}, {"member": "5.2 per nm², or 1 for each (1×1) cell of the unreconstructed face", "r²SCAN+rVV10": 1.2, "RPBE": 1.09, "rev-vdW-DF2": 0.93, "HSE06": 1.32}], "agreement": {"margin": 0.03, "all methods": {"on_each_member's_sign": {"agree": 5, "disagree": 0}, "on_each_pair's_order": {"agree": 9, "disagree": 0, "too_close_to_tell": 1}}, "RPBE against r²SCAN+rVV10": {"on_each_member's_sign": {"agree": 5, "disagree": 0}, "on_each_pair's_order": {"agree": 10, "disagree": 0}, "mean_difference": -0.058, "mean_absolute_difference_as_percent_of_the_mean_size": 6.5, "mean_absolute_difference_in_changes_between_members_as_percent_of_their_mean_size": 11.4}, "rev-vdW-DF2 against r²SCAN+rVV10": {"on_each_member's_sign": {"agree": 5, "disagree": 0}, "on_each_pair's_order": {"agree": 9, "disagree": 0, "too_close_to_tell": 1}, "mean_difference": -0.176, "mean_absolute_difference_as_percent_of_the_mean_size": 19.9, "mean_absolute_difference_in_changes_between_members_as_percent_of_their_mean_size": 25.1}, "HSE06 against r²SCAN+rVV10": {"on_each_member's_sign": {"agree": 5, "disagree": 0}, "on_each_pair's_order": {"agree": 10, "disagree": 0}, "mean_difference": 0.08, "mean_absolute_difference_as_percent_of_the_mean_size": 9.0, "mean_absolute_difference_in_changes_between_members_as_percent_of_their_mean_size": 10.9}}}, {"quantity": "the energy to take off TiBr₄(g), in eV", "methods_and_checks": ["r²SCAN+rVV10. Each value is one local removal from the lowest structure that a search found, with ligands from within 5 Å. What stays behind was only relaxed, so a value is an upper bound, and can jump by several eV between members with the atom that was within reach and how well its hole heals. All the methods share those structures, so their agreement doesn't make such a jump a trend in etching. None has been checked against a measurement. RPBE, rev-vdW-DF2 and HSE06 are single points on the r²SCAN+rVV10 structures and lattice, and of those only rev-vdW-DF2 has dispersion. The cell keeps the untreated lattice, so a modified layer can be strained. Energies have no zero-point, thermal or spin–orbit terms, and none is a barrier."], "members": [{"member": "1.7 per nm², or 1/3 for each (1×1) cell of the unreconstructed face", "note": "Bonds cut: 5 Ti–O and 5 Ti–Br. It had 1 of its 4 ligands, and took 3 from other atoms. With the rest in its lowest known form it would be 5.67 eV in r²SCAN+rVV10.", "r²SCAN+rVV10": 6.93, "RPBE": 3.31, "rev-vdW-DF2": 5.97, "HSE06": 5.53}, {"member": "2.6 per nm², or 1/2 for each (1×1) cell of the unreconstructed face", "note": "Bonds cut: 5 Ti–O and 5 Ti–Br. It had 1 of its 4 ligands, and took 3 from other atoms.", "r²SCAN+rVV10": 6.21, "RPBE": 2.36, "rev-vdW-DF2": 5.35, "HSE06": 4.59}, {"member": "3.4 per nm², or 2/3 for each (1×1) cell of the unreconstructed face", "note": "Bonds cut: 4 Ti–O and 4 Ti–Br. It had 1 of its 4 ligands, and took 3 from other atoms.", "r²SCAN+rVV10": 2.76, "RPBE": -0.51, "rev-vdW-DF2": 2.22, "HSE06": 1.18}, {"member": "5.2 per nm², or 1 for each (1×1) cell of the unreconstructed face", "note": "Bonds cut: 3 Ti–Br and 4 Ti–O. It had 1 of its 4 ligands, and took 3 from other atoms.", "r²SCAN+rVV10": 4.12, "RPBE": 0.52, "rev-vdW-DF2": 3.59, "HSE06": 2.21}], "agreement": {"margin": 0.03, "all methods": {"on_each_member's_sign": {"agree": 3, "disagree": 1}, "on_each_pair's_order": {"agree": 6, "disagree": 0}}, "RPBE against r²SCAN+rVV10": {"on_each_member's_sign": {"agree": 3, "disagree": 1}, "on_each_pair's_order": {"agree": 6, "disagree": 0}, "mean_difference": -3.58, "mean_absolute_difference_as_percent_of_the_mean_size": 71.6, "mean_absolute_difference_in_changes_between_members_as_percent_of_their_mean_size": 12.1}, "rev-vdW-DF2 against r²SCAN+rVV10": {"on_each_member's_sign": {"agree": 4, "disagree": 0}, "on_each_pair's_order": {"agree": 6, "disagree": 0}, "mean_difference": -0.723, "mean_absolute_difference_as_percent_of_the_mean_size": 14.4, "mean_absolute_difference_in_changes_between_members_as_percent_of_their_mean_size": 11.0}, "HSE06 against r²SCAN+rVV10": {"on_each_member's_sign": {"agree": 4, "disagree": 0}, "on_each_pair's_order": {"agree": 6, "disagree": 0}, "mean_difference": -1.63, "mean_absolute_difference_as_percent_of_the_mean_size": 32.5, "mean_absolute_difference_in_changes_between_members_as_percent_of_their_mean_size": 10.8}}}]}